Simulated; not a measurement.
{"series": "Pairs of Si on a site of Hf with a defect between the sites in monoclinic HfO2, at the charge +1", "what_changes": "the partner", "about": "These values are gathered from the members' own records, and the series may have further members that aren't given here. A pair of members is compared in the methods that have both. The methods disagree on it if two put it in opposite orders, each by more than any stated margin, and it's otherwise too close to tell if one is within that margin. Signs are counted likewise. A percentage is null where the mean size is within the margin. Agreement between methods doesn't show that they're right.", "quantities": [{"quantity": "the relaxation volume with the Fermi level tied to the conduction band's edge, in Å³", "methods_and_checks": ["Plane-wave PAW DFT, from supercells' stresses, with each method on its own lattice. Against measurements, and as a share of their mean size, HSE06 missed the volumes of 12 dopants in Si, Ge, GaAs and diamond by 20% on average, the pressure shifts of 16 levels in Si, Ge, GaAs and InP by 19%, and the traceless dipoles of 6 defects in Si and diamond by 26%, with every clear sign right. Most of those levels' shifts are largely the band's own. No other host was checked, and so no oxide or nitride."], "members": [{"member": "an interstitial Cu", "HSE06": -1.0, "DD-r²SCAN": -0.5, "r²SCAN": -0.1}, {"member": "an interstitial H", "HSE06": 4.4, "DD-r²SCAN": 4.9, "r²SCAN": 4.7}, {"member": "an interstitial Li", "HSE06": -4.3, "DD-r²SCAN": -3.5, "r²SCAN": -3.5}, {"member": "an interstitial N", "HSE06": 5.0, "DD-r²SCAN": 7.3, "r²SCAN": 7.0}, {"member": "an interstitial O", "HSE06": 0.3, "DD-r²SCAN": 1.3, "r²SCAN": 1.0}], "agreement": {"margin": 0.7, "all methods": {"on_each_member's_sign": {"agree": 3, "disagree": 0, "too_close_to_tell": 2}, "on_each_pair's_order": {"agree": 9, "disagree": 0, "too_close_to_tell": 1}}, "DD-r²SCAN against HSE06": {"on_each_member's_sign": {"agree": 3, "disagree": 0, "too_close_to_tell": 2}, "on_each_pair's_order": {"agree": 9, "disagree": 0, "too_close_to_tell": 1}, "mean_difference": 1.02, "mean_absolute_difference_as_percent_of_the_mean_size": 34.0, "mean_absolute_difference_in_changes_between_members_as_percent_of_their_mean_size": 17.1}, "r²SCAN against HSE06": {"on_each_member's_sign": {"agree": 3, "disagree": 0, "too_close_to_tell": 2}, "on_each_pair's_order": {"agree": 9, "disagree": 0, "too_close_to_tell": 1}, "mean_difference": 0.94, "mean_absolute_difference_as_percent_of_the_mean_size": 31.3, "mean_absolute_difference_in_changes_between_members_as_percent_of_their_mean_size": 15.0}}}]}